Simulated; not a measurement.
{"material": "P6₃/mmc Lu(0001) on 6H SiC(0001)B", "family": "metals on semiconductors and insulators", "design": {"substrate": "SiC 6H", "film": "Lu", "fit": 1}, "method": "One abrupt interface between two stoichiometric slabs in vacuum, at 0 K, with the film strained to the substrate. Indices are on the axes of each space group's standard setting. Each crystal was relaxed beforehand in r²SCAN+rVV10 in VASP. The learned potential PET-MAD ranked its faces and endings, and with D3 chose the arrangement, and but for magnetic metals and some other magnets set the film's thinning and inner displacements and each slab's far face, which DFT holds as they are. r²SCAN+rVV10 in our DFT code (PAW, 480 eV, dipole correction) relaxed up to 6 Å on each side of the interface, and the same atoms of each slab alone, for up to three pairs of endings. The values are those of the pair with the highest work of separation less the cost of its two cuts, which is the potential's less what the bare slabs gain in DFT. Band edges are those of the unstrained bulk crystals in HSE06, plus any spin–orbit shift from r²SCAN in VASP, lined up by the atoms' potentials in each slab's middle, and followed to the interface along any field there.", "check_against_measurements": {"summary": "The barriers were compared with published measurements on 249 pairs, whatever face was measured and with a pair's two barriers related by its measured gap, and were 0.45 eV off for electrons and 0.53 for holes (root mean square), with the largest misses on wide gaps. Their differences between two substrates under one metal beat predicting none, though for electrons only narrowly without the gaps of over 5 eV, but those between two metals on one substrate didn't: they were 0.44 eV off against 0.38, though 70% of those measured at 0.2 eV or more had the right sign. The works were compared with those of 62 pairs, mostly from liquid drops on ceramics or glass and then raised by 28% (the median by which the solid metals' calculated surface energies exceed their liquids' measured surface tensions), and were 0.76 J/m² too high on average, most of all on nitrides, SiC and diamond, and their differences were worse than predicting none (1.04 against 0.54 J/m²). The dipole is unchecked. Where two metals' barriers were calculated to differ by 0.65 eV or more, the measured difference was typically a third of that, so a ranking of metals is the calculation's, and may not hold in real contacts. The 25 electron barriers that were calculated at 0.6 eV or less, with 1.5 eV or more for holes, were 0.5 eV too low on average. About a fifth of the library was added after this comparison: most of its magnets, ordered alloys and semimetals, every crystal of over 24 atoms, and those with Pr, Nd or a noble gas. Eleven electron barriers with those metals, seven of them Cr's, were then 0.77 eV off, or 0.43 without Cr on BN, which was 2.2 eV too low. Three more were stopped unfinished.", "properties": {"electron barrier": {"bar": "missed, with an error in a change of substrate of 0.63 eV, against a bar of 0.40 and 1.31 for predicting no change", "least_change_taken_as_resolved": "0.65 eV"}, "hole barrier": {"bar": "missed, with an error in a change of substrate of 0.80 eV, against a bar of 0.40 and 1.71 for predicting no change", "least_change_taken_as_resolved": "0.8 eV"}}, "failed": {"a barrier's change between two metals on one substrate": "an error of 0.44 eV, against a bar of 0.40 and 0.38 for predicting no change", "work of separation": "an error in a change of 1.04 J/m², against a bar of 0.45 and 0.54 for predicting no change"}}, "known_limit": "Against measurements of liquid metals on crystals with a gap, this method's works of separation did worse than predicting no change. They are those of ideal, clean faces, and can be many times the measured ones, above all on diamond, SiC and nitrides. Where our DFT code holds a lanthanide's 4f shell in the core, it uses pslibrary's PAW files with an added f projector. That projector was set by agreement with VASP, so a repeat in VASP isn't wholly independent.", "warnings": ["The 4f electrons of Lu are held in the core, as for a trivalent atom, by pslibrary's PAW files with an added f projector that was set by agreement with VASP.", "Nothing tests how far the two crystals would react in time, or whether this interface could be grown. Other faces, endings or oxygen contents can give very different values."], "caution": "Some of these results are doubtful; see the notes after them.", "substrate": {"formula": "SiC", "space_group": "P6_3mc (6H)", "lattice_lengths_A": [3.074, 3.074, 15.086], "face": "(0001)B", "cells_in_the_ending": 4, "outer_planes_before_relaxing": "Si, C₄ at 1.9 Å, Si₄ at 2.5 Å", "on_the_relaxed_bare_face": "each element's outermost atom lies at a depth of 0.0 Å for Si and 0.9 Å for C", "hse06_gap_eV": 2.91, "r2scan_rvv10_gap_without_spin_orbit_coupling_eV": 2.36, "spin_orbit_coupling_included": false, "bare_ionisation_energy_eV": 5.85, "bare_electron_affinity_eV": 2.94}, "film": {"formula": "Lu", "space_group": "P6_3/mmc", "lattice_lengths_A": [3.5, 3.5, 5.46], "face": "(0001)", "cells_in_the_ending": 1, "outer_planes_before_relaxing": "Lu, Lu at 2.7 Å", "note": "The lattice lengths are the unstrained crystal's, and the bare levels the strained film's.", "bare_work_function_eV": 3.48}, "fit": "3 cells of Lu(0001) on 4 of SiC(0001)B, with [01-10] along [11-20], in 32.7 Å² and 87 atoms; the film is strained by +1.4% and +1.4% in the plane and −0.7% along its normal", "values": {"electron_barrier_eV": 1.23, "hole_barrier_eV": 1.69, "work_of_separation_J_per_m2": 5.07, "shortest_distance_across_A": 2.34, "interface_dipole_eV": -0.69}, "standard_errors": {"electron_barrier_eV": 0.05, "hole_barrier_eV": 0.05, "interface_dipole_eV": 0.06}, "definitions": {"electron_barrier_eV": "The substrate's conduction edge less the Fermi level.", "hole_barrier_eV": "The Fermi level less the substrate's valence edge.", "work_of_separation_J_per_m2": "The energy to part the interface into two relaxed slabs, with the film still strained.", "shortest_distance_across_A": "The shortest distance between an atom of the substrate and one of the film.", "interface_dipole_eV": "How far joining raises the film's levels against the substrate's, from where a common vacuum level puts them.", "standard_errors": "Rough allowances for tied endings, a field in a slab, charge in r²SCAN's bands or a semimetal's gap on the k-mesh. They aren't statistical, and leave out the method's own error."}, "search": ["the learned potential PET-MAD, with D3's dispersion, relaxed 30 placings of 3 pairs of endings, and has a work of separation of 4.85 J/m² for this one", "SiC(0001)B is made neutral by a partly filled outer plane, and ends, before relaxing and in 4 cells of its face, in Si, C₄ at 1.9 Å, Si₄ at 2.5 Å", "Lu ends, before relaxing and in one cell of its face, in Lu, Lu at 2.7 Å"], "other_endings": ["in the same DFT with SiC ending in another arrangement of the same planes, which ranks 0.04 J/m² behind: electron barrier 1.26 eV, hole barrier 1.65 eV, dipole −0.65 eV and work of separation 5.06 J/m², with a bare ionisation energy of 5.78 eV for SiC and Lu–C nearest across (its joined cell's furthest atom, of Si, moved 2.10 Å; less sure, for a field in a slab, states deep in a bare slab's gap, a rearranged joined cell, a rearranged bare slab and the start of a reaction or of mixing)", "in the same DFT with SiC ending in C₃, Si₄ at 0.6 Å, C₄ at 2.5 Å, which ranks 0.57 J/m² behind: electron barrier 0.69 eV, hole barrier 2.22 eV, dipole −1.67 eV and work of separation 4.70 J/m², with a bare ionisation energy of 7.38 eV for SiC and Lu–C nearest across (its joined cell's furthest atom, of Lu, moved 0.23 Å; less sure, for a field in a slab and states deep in a bare slab's gap)", "another pair of endings ties with the first, in this ranking or in the potential's alone, so its values could have come first"], "bonding": "shortest distance across 2.34 Å (Lu–C, the film's atom first); contacts within 1.17 times their covalent radii and 0.7 Å of both atoms' shortest: Lu–C 27.5 per nm² at 2.34–2.83 Å, Lu–Si 27.5 per nm² at 2.79–2.90 Å", "structure": {"cell_A": [[6.149, 0.0, 0.0], [-3.074, 5.325, 0.0], [0.0, 0.0, 48.0]], "symbols": "Si Si Si C C C C Si Si Si Si C C C C Si Si Si Si C C C C Si Si Si Si C C C C Si Si Si Si C C C C Si Si Si Si C C C C Si Si Si Si C C C C Si Si Si Si C C C C Si Si Si Si C C C C Si Lu Lu Lu Lu Lu Lu Lu Lu Lu Lu Lu Lu Lu Lu Lu", "substrate_atoms": 72, "positions_from_the_learned_potential_A": [[1.49, 4.41, 7.34], [-1.49, 4.41, 7.33], [0.0, 1.83, 7.34], [6.15, 0.0, 7.56], [-1.52, 2.67, 7.59], [-0.0, 5.31, 7.59], [1.52, 2.67, 7.59], [0.0, 0.0, 9.56], [4.59, 2.65, 9.45], [3.07, 0.03, 9.45], [1.56, 2.65, 9.45], [1.53, 4.44, 10.1], [3.07, 1.78, 10.12], [-1.53, 4.44, 10.1], [0.0, 1.78, 10.1], [1.54, 4.44, 12.0], [3.07, 1.77, 12.0], [-1.54, 4.44, 12.0], [-0.0, 1.77, 12.0], [4.61, 0.89, 12.62], [3.07, 3.55, 12.62], [1.54, 0.89, 12.62], [-0.0, 3.55, 12.62], [4.61, 0.89, 14.51], [3.07, 3.55, 14.51], [1.54, 0.89, 14.51], [-0.0, 3.55, 14.51], [0.0, 0.0, 15.13], [-1.54, 2.66, 15.13], [3.07, -0.0, 15.13], [1.54, 2.66, 15.13], [0.0, 0.0, 17.02], [-1.54, 2.66, 17.02], [3.07, -0.0, 17.02], [1.54, 2.66, 17.02], [4.61, 0.89, 17.65], [3.07, 3.55, 17.65], [1.54, 0.89, 17.65], [-0.0, 3.55, 17.65], [4.61, 0.89, 19.54], [3.07, 3.55, 19.54], [1.54, 0.89, 19.54], [-0.0, 3.55, 19.54], [1.54, 4.44, 20.17], [3.07, 1.77, 20.17], [-1.54, 4.44, 20.17], [-0.0, 1.77, 20.17], [1.54, 4.44, 22.05], [3.07, 1.77, 22.05], [-1.54, 4.44, 22.05], [-0.0, 1.77, 22.05], [0.0, 0.0, 22.68], [-1.54, 2.66, 22.68], [3.07, -0.0, 22.68], [1.54, 2.66, 22.68], [6.15, 0.0, 24.56], [-1.53, 2.66, 24.56], [-0.0, 5.32, 24.57], [1.54, 2.66, 24.56], [1.54, 4.43, 25.2], [3.08, 1.78, 25.2], [-1.55, 4.44, 25.2], [-0.0, 1.77, 25.17], [1.53, 4.46, 27.08], [3.06, 1.76, 27.08], [-1.52, 4.43, 27.08], [0.0, 1.78, 27.06], [4.64, 0.88, 27.7], [3.07, 3.55, 27.81], [1.53, 0.91, 27.69], [-0.02, 3.53, 27.7], [3.05, 0.04, 30.93], [4.09, 1.8, 40.67], [5.11, 0.03, 38.06], [4.09, 1.82, 35.37], [5.19, 0.04, 32.63], [4.3, 2.13, 29.62], [1.01, 3.58, 40.67], [2.04, 1.81, 38.06], [1.01, 3.59, 35.37], [2.0, 1.87, 32.64], [1.2, 3.25, 29.64], [1.01, 0.03, 40.67], [-1.04, 3.58, 38.06], [1.01, 0.04, 35.37], [-1.06, 3.52, 32.64], [0.62, 0.04, 29.62]], "relaxed_positions_A": [[1.49, 4.41, 7.34], [-1.49, 4.41, 7.33], [0.0, 1.83, 7.34], [6.15, 0.0, 7.56], [-1.52, 2.67, 7.59], [-0.0, 5.31, 7.59], [1.52, 2.67, 7.59], [0.0, 0.0, 9.56], [4.59, 2.65, 9.45], [3.07, 0.03, 9.45], [1.56, 2.65, 9.45], [1.53, 4.44, 10.1], [3.07, 1.78, 10.12], [-1.53, 4.44, 10.1], [0.0, 1.78, 10.1], [1.54, 4.44, 12.0], [3.07, 1.77, 12.0], [-1.54, 4.44, 12.0], [0.0, 1.77, 12.0], [4.61, 0.89, 12.62], [3.07, 3.55, 12.62], [1.54, 0.89, 12.62], [0.0, 3.55, 12.62], [4.61, 0.89, 14.51], [3.07, 3.55, 14.51], [1.54, 0.89, 14.51], [0.0, 3.55, 14.51], [0.0, 0.0, 15.13], [-1.54, 2.66, 15.13], [3.07, 0.0, 15.13], [1.54, 2.66, 15.13], [0.0, 0.0, 17.02], [-1.54, 2.66, 17.02], [3.07, 0.0, 17.02], [1.54, 2.66, 17.02], [4.61, 0.89, 17.65], [3.07, 3.55, 17.65], [1.54, 0.89, 17.65], [0.0, 3.55, 17.65], [4.61, 0.89, 19.54], [3.07, 3.55, 19.54], [1.54, 0.89, 19.54], [0.0, 3.55, 19.54], [1.54, 4.44, 20.17], [3.07, 1.77, 20.17], [-1.54, 4.44, 20.17], [0.0, 1.77, 20.17], [1.54, 4.44, 22.05], [3.07, 1.77, 22.05], [-1.54, 4.44, 22.05], [0.0, 1.77, 22.05], [0.0, 0.0, 22.68], [-1.54, 2.66, 22.68], [3.07, 0.0, 22.68], [1.54, 2.66, 22.68], [6.15, -0.0, 24.57], [-1.54, 2.67, 24.57], [-0.0, 5.33, 24.58], [1.54, 2.66, 24.57], [1.54, 4.43, 25.21], [3.08, 1.78, 25.21], [-1.55, 4.44, 25.21], [-0.0, 1.78, 25.16], [1.52, 4.46, 27.11], [3.06, 1.75, 27.11], [-1.51, 4.44, 27.11], [0.0, 1.78, 27.04], [4.65, 0.89, 27.71], [3.07, 3.55, 27.84], [1.52, 0.92, 27.71], [-0.02, 3.52, 27.71], [3.07, 0.01, 30.74], [4.1, 1.77, 40.73], [5.13, 0.0, 38.13], [4.1, 1.79, 35.44], [5.1, 0.01, 32.66], [4.41, 2.29, 29.57], [1.03, 3.55, 40.73], [2.05, 1.78, 38.13], [1.03, 3.56, 35.44], [2.06, 1.76, 32.67], [1.31, 3.03, 29.58], [1.03, -0.0, 40.73], [-1.02, 3.55, 38.13], [1.03, 0.01, 35.44], [-1.01, 3.58, 32.66], [0.42, 0.02, 29.57]], "largest_force_eV_per_A": 0.028}, "notes_on_the_results": {"warnings": ["The slab of SiC carries a field, by which its levels are put 0.34 eV higher at the interface than in its middle. The values are less sure for that.", "Alone, the slab of SiC has states deep in its gap, as a face that isn't fully reconstructed does. Its bare levels, the dipole and the work may therefore be far from a real surface's, and so may the line-up where the crystals hardly bond.", "The joined cell has rearranged, moving an atom of Si in SiC by 2.1 Å, and another search could end elsewhere.", "The crystals have begun to react or mix, and the values include that. These atoms have lost at least half of their shortest bonds to their own crystal, and are bonded to the other: 1 Si of SiC (from C to Lu).", "Alone, the slab of SiC has rearranged, moving an atom of Si by 2.0 Å. Its bare levels are that slab's, and the work is measured against it."]}, "run_times": ["structure search with the learned potential PET-MAD and D3 (87 atoms): 315 s on 16 vCPUs (Intel Xeon).", "r²SCAN+rVV10 potentials and edges of a bulk crystal in our DFT code (12 atoms): 10 s on 16 vCPUs (AMD EPYC).", "HSE06 band edges of a bulk crystal in our DFT code (12 atoms): 13 s on 16 vCPUs (Intel Xeon).", "r²SCAN+rVV10 relaxation of a slab in our DFT code, 4 runs (15 to 87 atoms): 51 to 2,899 s each on 16 vCPUs (AMD EPYC, Intel Xeon).", "r²SCAN+rVV10 single point of a slab in our DFT code, 4 runs (15 to 87 atoms): 35 to 2,191 s each on 16 vCPUs (Intel Xeon).", "r²SCAN+rVV10 relaxation of a slab in our DFT code, 3 runs (72 atoms): 86 to 121 s each on 16 vCPUs (Intel Xeon).", "r²SCAN+rVV10 single point of a slab in our DFT code, 3 runs (72 atoms): 71 to 77 s each on 16 vCPUs (Intel Xeon)."]}